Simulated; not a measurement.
{"material": "amorphous Mg₆₃Si₃₇ oxide", "family": "silicate, aluminate and oxynitride glasses", "design": {"Al": 0, "Mg": 63, "Sr": 0, "La": 0, "Y": 0, "Sc": 0, "Ta": 0, "Ti": 0, "nitrogen": 0}, "nominal_atomic_percent": {"Mg": 26.58, "Si": 15.61, "O": 57.81}, "method": "One small cell of this glass, which a learned potential quenched from the melt. r²SCAN in the DFT code relaxed the atoms without spin, in a cell whose volume the potential had set, and HSE06 was run on the result. A gap lies between a cell's highest filled and lowest empty levels at Γ, so tail and defect states count. The formation energy is from the elements' crystals and O₂ and N₂ molecules, with no correction. The quench is many orders of magnitude faster than any real melt's, and the glass has no hydrogen or pores, so a deposited film may be denser or lighter. This composition may crystallise or unmix when it is really melted.", "check_against_measurements": "None of these values has been checked against measurements.", "atoms_in_the_cell": {"Mg": 21, "O": 47, "Si": 13}, "shows_crystalline_order": false, "formation_energy_ev_per_atom": -2.928, "r2scan_gap_ev": 4.047, "hse06_gap_ev": 5.144, "relaxation": {"converged": true, "steps": 6, "energy_change_ev": -0.074, "largest_force_left_ev_per_angstrom": 0.019}, "structure_from_the_learned_potential": {"cubic_cell_side_angstrom": 9.949, "positions_angstrom": {"Mg": [[1.636, 3.988, 2.962], [4.156, 3.888, 0.389], [3.27, 7.513, 4.539], [9.637, 6.078, 7.465], [0.954, 7.987, 1.985], [2.124, 4.158, 6.431], [8.522, 5.921, 2.262], [8.429, 9.622, 2.524], [5.875, 3.097, 3.212], [9.227, 9.017, 5.902], [9.087, 3.286, 4.194], [6.893, 1.322, 8.897], [3.86, 0.82, 5.058], [6.382, 3.647, 6.504], [9.551, 0.514, 9.394], [8.371, 7.672, 0.09], [4.677, 8.274, 9.924], [7.133, 7.768, 4.433], [1.59, 1.002, 6.854], [2.906, 0.671, 0.656], [4.681, 5.85, 7.802]], "O": [[5.461, 7.04, 1.191], [7.788, 3.028, 2.732], [7.271, 9.334, 9.023], [6.675, 9.267, 3.181], [1.945, 0.537, 4.962], [1.47, 0.023, 2.315], [6.349, 4.792, 8.197], [8.699, 1.631, 8.039], [8.211, 3.22, 5.903], [4.244, 2.069, 9.471], [9.775, 3.348, 1.003], [8.227, 7.208, 8.069], [4.547, 9.737, 1.457], [1.377, 6.814, 8.468], [1.295, 1.598, 9.541], [7.231, 8.786, 6.255], [2.453, 3.279, 1.301], [0.775, 9.233, 7.408], [3.848, 3.758, 7.389], [5.014, 1.413, 3.533], [1.458, 7.246, 3.929], [5.317, 4.41, 1.857], [3.49, 1.174, 6.96], [9.006, 7.199, 5.091], [4.256, 6.1, 3.456], [8.438, 1.024, 1.046], [0.808, 5.56, 5.997], [5.484, 4.117, 4.861], [8.877, 4.292, 8.146], [1.41, 4.353, 9.138], [1.52, 6.252, 1.147], [5.495, 7.665, 8.116], [3.908, 6.112, 5.939], [8.049, 5.647, 0.346], [6.848, 6.135, 3.284], [0.228, 8.685, 9.869], [0.742, 2.771, 6.76], [2.831, 4.125, 4.522], [5.881, 2.033, 7.424], [9.854, 5.087, 3.563], [8.92, 7.811, 2.012], [4.31, 9.037, 4.161], [9.447, 0.105, 4.185], [0.684, 2.349, 3.514], [3.607, 5.669, 9.46], [7.349, 3.126, 0.052], [2.798, 8.925, 9.357]], "Si": [[5.156, 9.808, 2.967], [1.248, 3.084, 0.22], [7.587, 4.592, 9.193], [9.15, 2.919, 7.195], [2.026, 5.805, 9.661], [0.338, 6.301, 4.627], [6.98, 8.25, 7.78], [4.158, 5.026, 4.739], [5.519, 5.969, 2.341], [0.955, 0.752, 3.699], [8.348, 2.614, 1.289], [1.379, 8.462, 8.742], [4.316, 2.252, 7.841]]}}, "structure_relaxed_by_dft": {"cubic_cell_side_angstrom": 9.949, "positions_angstrom": {"Mg": [[1.654, 3.953, 3.035], [4.137, 3.928, 0.394], [3.275, 7.489, 4.527], [9.605, 6.104, 7.404], [0.947, 8.003, 1.996], [2.15, 4.145, 6.472], [8.527, 5.924, 2.269], [8.411, 9.627, 2.518], [5.862, 3.074, 3.202], [9.204, 9.016, 5.894], [9.064, 3.299, 4.179], [6.936, 1.309, 8.893], [3.889, 0.782, 5.065], [6.383, 3.638, 6.528], [9.582, 0.56, 9.433], [8.382, 7.688, 0.086], [4.603, 8.172, 9.932], [7.131, 7.758, 4.419], [1.616, 0.987, 6.811], [2.905, 0.655, 0.636], [4.688, 5.859, 7.811]], "O": [[5.469, 7.029, 1.219], [7.776, 3.041, 2.718], [7.292, 9.334, 8.998], [6.66, 9.244, 3.143], [1.966, 0.545, 4.929], [1.453, 0.027, 2.297], [6.363, 4.815, 8.192], [8.725, 1.635, 8.044], [8.221, 3.221, 5.912], [4.182, 2.101, 9.489], [9.775, 3.373, 1.012], [8.198, 7.192, 8.068], [4.514, 9.687, 1.437], [1.339, 6.824, 8.441], [1.309, 1.631, 9.583], [7.207, 8.772, 6.246], [2.444, 3.347, 1.345], [0.77, 9.234, 7.368], [3.883, 3.789, 7.414], [4.995, 1.386, 3.495], [1.453, 7.238, 3.934], [5.337, 4.392, 1.846], [3.501, 1.211, 6.962], [9.014, 7.164, 5.141], [4.253, 6.051, 3.46], [8.427, 1.044, 1.041], [0.849, 5.544, 6.0], [5.499, 4.084, 4.871], [8.898, 4.306, 8.139], [1.444, 4.355, 9.14], [1.491, 6.308, 1.121], [5.486, 7.673, 8.126], [3.941, 6.105, 5.94], [8.06, 5.657, 0.359], [6.854, 6.116, 3.295], [0.216, 8.715, 9.843], [0.761, 2.76, 6.753], [2.856, 4.088, 4.573], [5.877, 2.04, 7.472], [9.862, 5.087, 3.575], [8.921, 7.818, 2.017], [4.307, 9.009, 4.141], [9.457, 0.066, 4.176], [0.648, 2.332, 3.511], [3.598, 5.749, 9.468], [7.354, 3.139, 0.031], [2.777, 8.928, 9.311]], "Si": [[5.141, 9.774, 2.938], [1.262, 3.115, 0.257], [7.605, 4.613, 9.19], [9.173, 2.925, 7.197], [1.999, 5.84, 9.649], [0.35, 6.29, 4.643], [6.966, 8.251, 7.776], [4.176, 5.001, 4.759], [5.527, 5.948, 2.348], [0.946, 0.735, 3.688], [8.348, 2.637, 1.274], [1.351, 8.473, 8.714], [4.314, 2.273, 7.87]]}}, "run_times": ["a learned potential's quench at 7 K/ps in LAMMPS, 4 melts to a run, 4 runs (398 to 401 atoms): 4,139 to 4,222 s each on 4 vCPUs (AMD EPYC).", "a learned potential's quench of 6 small cells in LAMMPS (78 atoms): 227 s on 4 vCPUs (AMD EPYC).", "r²SCAN relaxation, 6 runs (78 to 81 atoms): 19 to 75 s each on 16 vCPUs (Intel Xeon).", "r²SCAN single point, 6 runs (78 to 81 atoms): 8 to 31 s each on 16 vCPUs (AMD EPYC, Intel Xeon).", "HSE06 single point, 6 runs (78 to 81 atoms): 12 to 30 s each on 16 vCPUs (AMD EPYC, Intel Xeon)."]}